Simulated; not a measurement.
{"formula": "Ac2CuP2O", "space_group": "C2/m", "property": "band gap", "method": {"name": "HSE06, without phonons or spin–orbit coupling, but for the values that name the coupling", "program": "dft", "known_error": "In our tests on 80 compounds of Cu or Ag, HSE06 missed the measured gap by 0.35 eV on average, and was usually too narrow."}, "notes": ["HSE06's band edges were sought on its k-mesh, at points where the ground state's bands lie at or near their edges, and where its own levels pointed to a narrower gap. So a place that symmetry doesn't fix is usually taken from those bands, and is only rough.", "The change that spin–orbit coupling makes to the gap is from HSE06 made self-consistent with it.", "Coordinates of k are in the reciprocal axes of the conventional cell."], "values": {"band_gap_eV": 0.47, "gap_type": "indirect", "valence_top_at": "near k = (0.25, 0, 0.08)", "conduction_bottom_at": "near k = (0.36, 0, −0.43)", "least_direct_gap_eV": 0.61, "least_direct_gap_at": "near k = (0.32, 0, −0.43)", "band_gap_with_spin_orbit_eV": 0.48, "least_direct_gap_with_spin_orbit_eV": 0.61}, "structure": {"cell": {"a": 15.613, "b": 4.236, "c": 10.321, "beta": 128.99}, "sites": [["Ac", "4i", 0.1265, 0, 0.4496], ["Ac", "4i", 0.1733, 0, 0.1118], ["Cu", "4i", 0.4073, 0, 0.1937], ["P", "4i", 0.1414, 0, 0.7727], ["P", "4i", 0.4686, 0, 0.8671], ["O", "4i", 0.2754, 0, 0.4212]], "relaxed_in": "r²SCAN", "starting_structure": "a guess, made by putting other elements into another crystal's structure, and relaxing or resizing it with learned potentials"}, "ground_state": {"method": "r²SCAN", "program": "dft", "energy_above_hull_meV_per_atom": 0, "band_gap_eV": 0.15, "band_gap_with_spin_orbit_eV": 0.16, "magnetic_order": "none"}, "notes_on_the_results": {"notes": ["At their nearest, the two edges' k-points lie 0.26 Å⁻¹ apart.", "The coupling changes the ground state's gap by at most a third, and on average narrows its direct gaps by under a third of the least one, so the bands are taken not to be inverted by it."]}, "run_times": {"this_property": ["HSE06 single point with band energies, 5 runs (12 atoms): from 20 s (45 k-points, bands at 11 k-points) to 34 s (81 k-points, bands at 11 k-points) on 32 vCPUs, summing to 2.3 min.", "HSE06 single point with band energies, 3 runs (12 atoms, 24 k-points): from 26 s (bands at 9 k-points) to 28 s (bands at 10 k-points) on 16 vCPUs, summing to 82 s.", "HSE06 single point, 3 runs (12 atoms): from 19 s (24 k-points) to 28 s (81 k-points) on 16 vCPUs (AMD EPYC), summing to 68 s.", "HSE06+SOC single point with band energies, 3 runs (12 atoms, 45 k-points): from 53 min (bands at 5 k-points) to 2.1 h (bands at 10 k-points) on 32 vCPUs, summing to 4.0 h.", "Together these used 129 vCPU-hours."]}}